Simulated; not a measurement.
{"formula": "Ra4CmIr3O12", "space_group": "C2/m", "property": "magnetic ground state among collinear orders", "method": {"name": "r²SCAN", "program": "The DFT code, and the DFT code for spin–orbit coupling, in r²SCAN's locally collinear form", "known_error": "On compounds of Ce, Yb and the actinides in our tests, it told rightly whether a magnet has a net moment or is an antiferromagnet in 29 of 41, and gave moments to 30 of 43 that have no magnetic order."}, "notes": ["The moments are spins alone, and a site's is that within a sphere whose radius is about 0.4 of its atom's shortest bond. That holds only a third to three quarters of a 4d or 5d ion's spin.", "A label such as Ir2 counts that element's sites, in the structure's order.", "The values with spin–orbit coupling rest on a further run, with no atom moved and the spins started along c. All the others leave it out.", "Nearly all the compounds of Cm and Ra from which the hull is built are copies of like elements' compounds, so a missing competing phase is likelier than usual.", "The fillings of the 5f orbitals in these states weren't compared, so some of the difference between them may not be a coupling of the spins.", "The ground state's two gaps alone don't show whether spin–orbit coupling has inverted the bands.", "Without a U, r²SCAN can turn an insulating oxide or halide with moments into a metal.", "The magnetic orders were compared without spin–orbit coupling, which is strong on Ir, and can change which is lowest.", "r²SCAN can give a metal moments that are too large, or that the real one lacks, and can choose the wrong order."], "caution": "Some of these results are doubtful; see the notes after them.", "structure": {"cell": {"a": 10.371, "b": 6.034, "c": 10.479, "beta": 109.45}, "sites": [["Ra", "4i", 0.1293, 0, 0.3896], ["Ra", "4i", 0.2856, 0, 0.8557], ["Cm", "2a", 0, 0, 0], ["Ir", "2d", 0, 0.5, 0.5], ["Ir", "4i", 0.4146, 0, 0.2431], ["O", "4i", 0.2226, 0, 0.1326], ["O", "4i", 0.3888, 0, 0.6269], ["O", "8j", 0.0455, 0.2668, 0.8685], ["O", "8j", 0.1171, 0.2671, 0.6267]], "relaxed_in": "r²SCAN", "starting_structure": "a guess, made by putting other elements into another crystal's structure, with its cell estimated from like compounds, by learned potentials and a fit to DFT's volumes"}, "values": {"magnetic_order": "antiferromagnetic", "kind_of_order_is_decided_in_this_method": true, "net_moment_μB_per_formula_unit": 0.0, "site_moments_μB": {"Cm": [6.15, -6.15], "Ir2": [0.45, -0.45], "O1": [0.11, -0.11], "O2": [0.06, -0.06], "O3": [0.08, -0.08], "O4": [0.04, -0.04]}, "with_spin_orbit": {"sizes_of_spin_moments_μB": {"Cm": 5.94, "Ir": {"from": 0.0, "to": 0.43}}}, "without_it_on_the_same_k_points": {"sizes_of_spin_moments_μB": {"Cm": 6.16, "Ir": {"from": 0.0, "to": 0.46}}}, "list_of_orders": [{"order": "the ground state's order (spins opposed in all of the Cm–Ir2 pairs at 4.22 Å, all at 4.23 Å and all of the Ir2–Ir2 pairs at 5.06 Å)", "energy_meV_per_magnetic_atom": -31}, {"order": "parallel spins on Cm with Ir2 opposed (0.3 μB on Ir)", "energy_meV_per_magnetic_atom": 0}, {"order": "spins opposed in 3/4 of the Cm–Ir2 pairs at 4.22 Å, all at 4.23 Å and all of the Ir2–Ir2 pairs at 5.06 Å", "energy_meV_per_magnetic_atom": 28}]}, "ground_state": {"method": "r²SCAN", "program": "The DFT code, and the DFT code for spin–orbit coupling, in r²SCAN's locally collinear form", "energy_above_hull_meV_per_atom": 0}, "notes_on_the_results": {"notes": ["By their coarse meshes of k-points, the list's energies can be several meV off.", "The crystal's structure is within 0.1 Å of space group R-3m.", "Spins are parallel out to 10.43 Å, and opposed in all of the Cm–Cm pairs at 10.47 Å and in none at 12.00 Å. The spins form alternating (001) layers, 9.9 Å apart. The pairs that O bridges at over 140° are Cm–O–Ir at 4.21 Å (179°) and 4.23 Å (179°), all opposed.", "This is the lowest state found from 15 collinear starts. The list's distances and energies, per Cm, are from rougher runs with fewer k-points, on the structure relaxed from parallel spins. With the two compared states relaxed and with the full k-points, this state lies 35 meV per Cm below the state whose large Cm spins are parallel. The list leaves out further states, from +43 up.", "The ground state's Fermi level lies about 0.3 eV below a gap of about 0.3 eV, with 4 holes between them for every 40 atoms.", "The run with the coupling has a gap of 0.08 eV, and the ground state has none without it, where one under 0.05 eV counts as none. The spins' common axis was held where it started, and another may be lower in energy.", "With spin–orbit coupling, Ir's spin density can point many ways within each atom, and r²SCAN has no unique form for that. The run with it takes the locally collinear form, which follows the spin's direction at each point. The gap and Ir's spin can depend strongly on that choice, and on the code. The projected form, which is the DFT code's default and takes only the spin along one axis, tends to give narrower gaps, and the multicollinear form wider ones. None is known to be the most accurate.", "The integral of the spin density's size, whatever its direction, is 8.78 μB per formula unit with the coupling and 9.12 without it."]}}